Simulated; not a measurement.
{"film": "amorphous In–Ga oxide (In:Ga = 3:1)", "defect": "an oxygen vacancy", "series": "Oxygen vacancies in amorphous In–Ga oxide (In:Ga = 3:1), from site to site", "method": "Plane-wave PAW DFT in our DFT code, at the one k-point (¼, ¼, ¼) and at the film's own fixed lattice. r²SCAN found the structures, with the middle of a smooth cutoff at 330 eV in the searches and then at 540 eV. HSE06, DD-PBE0 and HISS are single points at those structures, at 510 eV. DD-PBE0 has 1/ε∞ = 0.255 of exact exchange, by the film's calculated ε∞, and HISS is a double range-separated hybrid. An even number of electrons was relaxed without spin, and then tested for a lower magnetic state in r²SCAN, but in the hybrids only at saddles with a narrow gap. \"HSE06, relaxed\" is no single point, but has each structure converged again in HSE06. At each charge DFT relaxed starting structures about the site, and for a full shell that stayed there a learned potential proposed more. The lowest form at the site was taken, which needn't be the lowest in the cell. Where hops were searched, it then settled, step by step, into any lower minimum that it reaches with its electrons kept, either over less than 0.2 eV or, if that minimum is no hop away, by a way no higher than its lowest hop. Values are for the settled form unless they say otherwise. A vacancy lies at that O site of the perfect film which is left over when all O are matched to those by the least movement, so it can move while trapped electrons stay on some of the same metals. An ionised one often settles at another site, and its main level then includes that move. Annealing, which wasn't done, would let an ionised one find lower sites and the glass close up further about it, and so raise its levels. A hop moves an O or H by over 1.5 Å to another site, or changes what an H is bonded to. It keeps any trapped electrons at every minimum and saddle on its way, and in r²SCAN has a barrier back of at least 0.15 eV. Its barrier is r²SCAN's highest saddle over the start, with no zero-point energy or correction for images. Where it has several, those within 0.1 eV of that one were tested too, and some lower ones, as where its prefactor is large. Its rate adds the waiting time over any of them that lengthens the wait by a quarter or more in some method. An untested one may still be the slowest. A rate is along that one way, and counts no time in any minimum but the start. A hop's end may fall further. A single hop may be undone, so these aren't the activation energies of diffusion. Climbing-image nudged elastic bands (NEBs) ran towards the likeliest neighbouring minima. A saddle was sought at each hump, and any that converged was relaxed down both sides, until saddles, or NEBs with no hump, joined the two ends, or a few rounds had run. The lowest hops found are given, with each sort of end in turn. Rates are from harmonic transition-state theory with quantum modes and no thermal expansion, times Skodje and Truhlar's tunnelling factor for a parabolic barrier. A prefactor is one saddle's rate divided by exp(−barrier/kT), so it includes the zero-point energy, which the barrier leaves out. Every method's rate has r²SCAN's prefactor, in which any other mode within 15 cm⁻¹ of zero counts as 15. The modes are the whole cell's, at the lower cutoff. Structures and charges are r²SCAN's. In, Ga and Zn count as bonded to O within 2.65, 2.35 and 2.5 Å, and to H within 2.45, 2.2 and 2.25. A bond to O is broken or made if it passes that by 0.15 Å on both sides. Coordinates are in Å from the O, the vacant site, the H or the middle of two H.", "film's_making": "The film is modelled by 8 cubic, periodic and stoichiometric cells of 180 atoms, with no surface and no hydrogen of their own. A learned potential cooled each from a melt, at 10 K/ps from 1,900 to 700 K, at no pressure. r²SCAN relaxed the cells to zero pressure, though a cube keeps a shear stress of about 1 GPa, and aged them: it put a vacancy (neutral, and +2) or a proton at each O, or a hydride beside each metal atom, relaxed, undid that and relaxed again, and kept any form that was over 0.04 eV lower with no O–O or metal–metal bond. A wider search can still find lower ones. A sputtered or ALD film isn't made so, and its structure may differ.", "known_errors": "At 34 sites r²SCAN's search was repeated with twice the effort and another seed. Of their 50 lowest barriers, 37 stayed within 0.05 eV. The rest moved by a median of 24%, and three several-fold, mostly as the defect began in another form. At the full cutoff and with opposite finite differences, 12 hops' r²SCAN prefactors moved by 0.08 of a decade (root mean square; 20%), but the harmonic approximation itself wasn't tested. Converged again in cells eight times as large, in r²SCAN at the lower cutoff, 61 barriers moved by 0.10 eV (root mean square; 12% of their mean), and most where the defect rearranges the film widely. Nine more had saddles whose filled level lay over r²SCAN's conduction edge or within 0.3 eV of it, and at least four of those ionised. Even with their electrons kept at the defect, the nine fell by 25% on average (17% in HSE06 at those structures), and two by over 75%. At the same structures, 31 r²SCAN barriers differed in VASP by 0.05 eV (root mean square; 6%). Against the RPA at the same structures, 36 barriers of defects with H were on average 12% lower in r²SCAN, and 7 to 8% in HSE06 and DD-PBE0, while HISS's scattered by 12%. For 24 of bare vacancies, the root mean square difference was 5% in HSE06 and DD-PBE0, 10% in r²SCAN and 14% in HISS. ", "lab_check": "We found no measured barrier or rate that is known to be this defect's, so these values are unchecked. Models of films' anneals and transistors' drift that were built on like calculations have missed their tests against measurements.", "cell": {"atoms": "In54 Ga18 O108", "side_Å": 13.26, "film's_density_g/cm³": 6.51}, "site": "cell 4, site 122 (In3Ga), an O that was chosen at random, apart from its cell's others", "charges": [{"charge": "+2", "start": {"vacant_O_site_in_the_perfect_film,_which_isn't_the_chosen_one": {"its_metals_(and_how_many_O_each_has)": "Ga at 1.89 Å (4 O), In at 2.17 Å (5 O), In at 2.19 Å (5 O)", "Bader_charge_e": -1.3, "electron's_potential_energy_over_the_mean_at_O_eV": -0.11}}, "search": "28 relaxations at neighbouring places, 85 NEBs and 89 saddles", "hops": [{"hop": "the vacancy moves", "saddles_on_the_way": 4, "film's_change": {"furthest_move": "O by 2.45 Å", "move_over_0.5_Å": "12 O and 3 In", "bonds_broken": "10 In–O and 2 Ga–O", "bonds_made": "9 In–O and 4 Ga–O"}, "saddle": {"its_unstable_mode_moves_most": "O", "moving_O's_metals": "Ga at 1.93 Å (5 O), In at 2.10 Å (5 O), In at 2.16 Å (6 O)", "atoms_within_3.5_Å_of_the_moving_O_xyz": "O 0.00 0.00 0.00; Ga -1.45 -1.11 -0.63; In 0.48 2.01 0.39; In 1.66 -1.36 0.24; O -0.06 -2.30 -1.11; O -2.54 0.27 -1.30; O 1.77 1.84 -1.30; In 1.13 0.18 -2.66; O 2.69 0.34 1.04; O -2.16 -1.74 1.00; O -1.44 2.71 -0.23; O 2.61 -0.81 -1.56; O 0.93 -2.82 1.54; In -0.84 -2.17 2.58", "imaginary_wavenumber_cm⁻¹": 92}, "end": {"metals_about_the_emptied_site": "In2Ga"}, "end_over_the_start_eV": {"r²SCAN": 0.01, "HSE06": 0.06, "DD-PBE0": 0.07, "HISS": 0.2, "HSE06, relaxed": 0.04}, "barrier_eV": {"r²SCAN": 0.68, "HSE06": 0.74, "DD-PBE0": 0.76, "HISS": 0.94, "HSE06, relaxed": 0.72}, "barrier's_range_across_methods": {"eV": 0.25, "percent_of_their_mean": 33}, "zero-point_change_eV": -0.04, "other_saddles_that_slow_it": [{"over_r²SCAN's_highest_eV": {"r²SCAN": -0.03, "HSE06": 0.06, "DD-PBE0": 0.07, "HISS": 0.18}, "imaginary_wavenumber_cm⁻¹": 49, "zero-point_change_eV": -0.06, "prefactor_THz": {"100 °C": 24.0, "250 °C": 18.0, "400 °C": 16.0}}, {"over_r²SCAN's_highest_eV": {"r²SCAN": -0.08, "HSE06": -0.06, "DD-PBE0": -0.06, "HISS": -0.03}, "imaginary_wavenumber_cm⁻¹": 56, "zero-point_change_eV": -0.04, "prefactor_THz": {"100 °C": 6.5, "250 °C": 5.3, "400 °C": 4.9}}], "rates": {"100 °C": {"prefactor_THz": 17.0, "log10_of_the_rate_per_second": {"r²SCAN": 3.8, "HSE06": 2.4, "DD-PBE0": 2.1, "HISS": -1.7, "HSE06, relaxed": 2.7}, "range_in_decades": 5.6}, "250 °C": {"prefactor_THz": 14.0, "log10_of_the_rate_per_second": {"r²SCAN": 6.3, "HSE06": 5.3, "DD-PBE0": 5.1, "HISS": 2.4, "HSE06, relaxed": 5.5}, "range_in_decades": 3.8}, "400 °C": {"prefactor_THz": 13.0, "log10_of_the_rate_per_second": {"r²SCAN": 7.7, "HSE06": 6.9, "DD-PBE0": 6.8, "HISS": 4.8, "HSE06, relaxed": 7.1}, "range_in_decades": 2.9}}, "notes": ["Its rates count the other saddles given too, while the barrier and the prefactor beside them are those of r²SCAN's highest alone. A height over it is from single points at both saddles, as the search left them, with spin tested only at a narrow gap. Relaxed HSE06 takes HSE06's."]}, {"hop": "the vacancy moves", "saddles_on_the_way": 5, "at_the_highest": "a rearrangement on the way", "film's_change": {"furthest_move": "O by 1.90 Å", "move_over_0.5_Å": "13 O, 7 In and 3 Ga", "bonds_broken": "8 In–O and 3 Ga–O", "bonds_made": "11 In–O and 3 Ga–O"}, "saddle": {"its_unstable_mode_moves_most": "O", "moving_O's_metals": "In at 2.09 Å (5 O), In at 2.28 Å (6 O), In at 2.61 Å (5 O)", "atoms_within_3.5_Å_of_the_moving_O_xyz": "O 0.00 0.00 0.00; In -1.80 0.85 0.64; In -0.56 -2.20 -0.22; In 1.05 -0.42 2.36; In 0.69 1.20 -2.29; O -2.31 -1.35 0.90; O 0.52 -2.27 1.60; O 1.74 2.22 -0.74; O -1.10 2.95 0.14; O 2.62 0.05 -1.82; O -2.95 0.69 -1.06; O 2.70 0.61 1.63; Ga 3.18 0.85 -0.19; Ga 0.71 3.27 0.38; O -1.96 -2.09 -1.88; O 1.17 -3.04 -1.26", "imaginary_wavenumber_cm⁻¹": 123}, "end": {"metals_about_the_emptied_site": "In2Ga"}, "end_over_the_start_eV": {"r²SCAN": 0.82, "HSE06": 1.19, "DD-PBE0": 1.22, "HISS": 1.73, "HSE06, relaxed": 1.16}, "barrier_eV": {"r²SCAN": 1.01, "HSE06": 1.44, "DD-PBE0": 1.46, "HISS": 2.06, "HSE06, relaxed": 1.39}, "barrier's_range_across_methods": {"eV": 1.05, "percent_of_their_mean": 71}, "zero-point_change_eV": -0.15, "other_saddles_that_slow_it": [{"over_r²SCAN's_highest_eV": {"r²SCAN": -0.07, "HSE06": -0.17, "DD-PBE0": -0.18, "HISS": -0.29}, "imaginary_wavenumber_cm⁻¹": 54, "zero-point_change_eV": -0.11, "prefactor_THz": {"100 °C": 240.0, "250 °C": 140.0, "400 °C": 110.0}}], "rates": {"100 °C": {"prefactor_THz": 3600.0, "log10_of_the_rate_per_second": {"r²SCAN": 1.5, "HSE06": -3.9, "DD-PBE0": -4.2, "HISS": -12.2, "HSE06, relaxed": -3.2}, "range_in_decades": 13.7}, "250 °C": {"prefactor_THz": 1800.0, "log10_of_the_rate_per_second": {"r²SCAN": 5.0, "HSE06": 1.3, "DD-PBE0": 1.1, "HISS": -4.6, "HSE06, relaxed": 1.8}, "range_in_decades": 9.5}, "400 °C": {"prefactor_THz": 1300.0, "log10_of_the_rate_per_second": {"r²SCAN": 6.9, "HSE06": 4.2, "DD-PBE0": 4.0, "HISS": -0.3, "HSE06, relaxed": 4.5}, "range_in_decades": 7.2}}, "notes": ["Its prefactor is unusually large, as the modes are much softer at the saddle. The harmonic rate may be too high.", "Its rates count the other saddle given too, while the barrier and the prefactor beside them are those of r²SCAN's highest alone. A height over it is from single points at both saddles, as the search left them, with spin tested only at a narrow gap. Relaxed HSE06 takes HSE06's."]}, {"hop": "the vacancy moves", "saddles_on_the_way": 4, "at_the_highest": "a rearrangement on the way", "film's_change": {"furthest_move": "O by 2.24 Å", "move_over_0.5_Å": "17 O, 2 Ga and 7 In", "bonds_broken": "10 In–O and 1 Ga–O", "bonds_made": "11 In–O and 6 Ga–O"}, "saddle": {"its_unstable_mode_moves_most": "Ga", "moving_O's_metals": "Ga at 1.80 Å (3 O), In at 2.29 Å (5 O), In at 2.31 Å (6 O), In at 2.47 Å (6 O)", "atoms_within_3.5_Å_of_the_moving_O_xyz": "O 0.00 0.00 0.00; Ga -1.76 -0.34 0.16; In 1.82 -1.18 0.75; In 0.51 2.15 0.67; In 0.94 0.31 -2.26; O 2.44 -0.74 -1.19; O 1.71 2.00 -1.06; O 2.56 0.66 1.30; O -1.48 2.61 0.11; O -2.83 0.51 -1.00; O -2.21 -1.61 1.37; O 0.88 -2.58 1.93", "imaginary_wavenumber_cm⁻¹": 109}, "end": {"metals_about_the_emptied_site": "In4"}, "end_over_the_start_eV": {"r²SCAN": 0.48, "HSE06": 0.66, "DD-PBE0": 0.69, "HISS": 1.12, "HSE06, relaxed": 0.63}, "barrier_eV": {"r²SCAN": 1.09, "HSE06": 1.24, "DD-PBE0": 1.26, "HISS": 1.57, "HSE06, relaxed": 1.19}, "barrier's_range_across_methods": {"eV": 0.48, "percent_of_their_mean": 38}, "zero-point_change_eV": -0.08, "rates": {"100 °C": {"prefactor_THz": 180.0, "log10_of_the_rate_per_second": {"r²SCAN": -0.4, "HSE06": -2.5, "DD-PBE0": -2.7, "HISS": -7.0, "HSE06, relaxed": -1.8}, "range_in_decades": 6.5}, "250 °C": {"prefactor_THz": 130.0, "log10_of_the_rate_per_second": {"r²SCAN": 3.7, "HSE06": 2.2, "DD-PBE0": 2.0, "HISS": -1.0, "HSE06, relaxed": 2.7}, "range_in_decades": 4.7}, "400 °C": {"prefactor_THz": 110.0, "log10_of_the_rate_per_second": {"r²SCAN": 5.9, "HSE06": 4.8, "DD-PBE0": 4.6, "HISS": 2.3, "HSE06, relaxed": 5.2}, "range_in_decades": 3.6}}}]}, {"charge": "0", "start": {"vacant_O_site_in_the_perfect_film": {"its_metals_(and_how_many_O_each_has)": "Ga at 1.85 Å (4 O), In at 2.17 Å (6 O), In at 2.31 Å (5 O), In at 2.32 Å (6 O)", "Bader_charge_e": -1.32, "electron's_potential_energy_over_the_mean_at_O_eV": -0.51}, "trapped_electrons": {"of_the_highest_filled_level": "Ga with 3 O has 20% (and gains 0.60 e), In with 5 O has 17% (and gains 0.53 e)", "closest_of_those_metals": "Ga–In at 2.66 Å, against 3.44 in the perfect film"}}, "search": "14 relaxations at neighbouring places, 16 NEBs and 17 saddles", "ionising": "It can give electrons to the conduction band. In r²SCAN the lowest such way found has its top 0.55 eV over the start. That is only an upper bound, and has no rate, since the band lies well over its true edge at this k-point.", "hops": "None with a converged saddle and its electrons trapped all the way was found within about 3.5 eV, which doesn't show that there is none."}], "note_on_the_runs": "A run of rough relaxations has up to four, with the time of all and the steps of the longest.", "run_times": ["rough r²SCAN relaxations of a search, in our DFT code, 15 runs (179 atoms): 82 to 608 s each on 8 vCPUs (AMD EPYC).", "rough r²SCAN bands, with their saddles and descents, in our DFT code, 101 runs (179 atoms): 112 to 2,338 s each on 8 vCPUs (AMD EPYC, Intel Xeon).", "r²SCAN saddle search and single point, in our DFT code, 4 runs (179 atoms): 272 to 497 s each on 8 vCPUs (AMD EPYC, Intel Xeon).", "single points in HSE06, DD-PBE0, HISS, with the search for lower states, in our DFT code, 6 runs (179 atoms): 45 to 53 s each on one H100.", "HSE06 saddle search and single point, in our DFT code, 3 runs (179 atoms): 36 to 40 s each on one H100.", "r²SCAN relaxation and single point, in our DFT code, 3 runs (179 atoms): 184 to 210 s each on 8 vCPUs (AMD EPYC).", "HSE06 relaxation and single point, in our DFT code, 3 runs (179 atoms): 22 to 28 s each on one H100.", "the whole cell's rough r²SCAN force constants, by finite differences, in our DFT code, 8 runs (179 atoms): 195 to 224 s each on one H100.", "single points in r²SCAN, HSE06, DD-PBE0, HISS, with the search for lower states, in our DFT code, 6 runs (179 atoms): 41 to 43 s each on one H100."]}